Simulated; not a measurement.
{"series": "The wires of Pt2Al3 (space group P-3m1) along [0001]", "what_changes": "the diameter, and with it the cross-section's shape and any surplus element", "about": "These values are gathered from the members' own records, and the series may have further members that aren't given here. A pair of members is compared in the methods that have both. The methods disagree on it if two put it in opposite orders, each by more than any stated margin, and it's otherwise too close to tell if one is within that margin. Signs are counted likewise. A percentage is null where the mean size is within the margin. Agreement between methods doesn't show that they're right.", "quantities": [{"quantity": "the ballistic conductance per area along [0001], in 1/(fΩ m²)", "methods_and_checks": ["Plane-wave DFT in VASP, for perfect, free-standing cuts through the crystal, relaxed in r²SCAN in their shortest repeat, and scaled to each other method's lattice. PBEsol+SOC has spin–orbit coupling. Sizes are nominal. The ballistic conductance counts the open channels at 300 K, and isn't a resistivity. It hasn't been checked against measurements."], "members": [{"member": "0.44 nm, of Al3Pt2", "note": "In RPBE the conductance changes by over half within 0.1 eV of the chemical potential, so a small error in the levels would move it much.", "r²SCAN": 0.508, "PBEsol": 0.518, "RPBE": 0.544, "PBEsol+SOC": 0.507}, {"member": "0.62 nm, of Al6Pt4", "note": "In r²SCAN, PBEsol, RPBE and PBEsol+SOC it has a gap, so only thermal carriers conduct, and their number is very unsure, as these functionals usually underestimate gaps. The work function is then counted from within that gap.", "r²SCAN": 0.0208, "PBEsol": 0.0295, "RPBE": 0.0197, "PBEsol+SOC": 0.0211}, {"member": "0.81 nm, of Al10Pt7", "r²SCAN": 0.632, "PBEsol": 0.717, "RPBE": 0.716, "PBEsol+SOC": 0.504}, {"member": "0.97 nm, of Al14Pt10", "r²SCAN": 0.495, "PBEsol": 0.506, "RPBE": 0.472, "PBEsol+SOC": 0.419}, {"member": "1.25 nm, of Al24Pt16", "r²SCAN": 0.449, "PBEsol": 0.45, "RPBE": 0.437, "PBEsol+SOC": 0.425}], "agreement": {"margin": 0.01, "all methods": {"on_each_member's_sign": {"agree": 5, "disagree": 0}, "on_each_pair's_order": {"agree": 8, "disagree": 0, "too_close_to_tell": 2}}, "PBEsol against r²SCAN": {"on_each_member's_sign": {"agree": 5, "disagree": 0}, "on_each_pair's_order": {"agree": 10, "disagree": 0}, "mean_difference": 0.0231, "mean_absolute_difference_as_percent_of_the_mean_size": 5.5, "mean_absolute_difference_in_changes_between_members_as_percent_of_their_mean_size": 13.3}, "RPBE against r²SCAN": {"on_each_member's_sign": {"agree": 5, "disagree": 0}, "on_each_pair's_order": {"agree": 10, "disagree": 0}, "mean_difference": 0.0168, "mean_absolute_difference_as_percent_of_the_mean_size": 7.4, "mean_absolute_difference_in_changes_between_members_as_percent_of_their_mean_size": 20.4}, "PBEsol+SOC against r²SCAN": {"on_each_member's_sign": {"agree": 5, "disagree": 0}, "on_each_pair's_order": {"agree": 8, "disagree": 0, "too_close_to_tell": 2}, "mean_difference": -0.0457, "mean_absolute_difference_as_percent_of_the_mean_size": 10.9, "mean_absolute_difference_in_changes_between_members_as_percent_of_their_mean_size": 25.9}}}, {"quantity": "the excess energy over the bulk and any surplus element, for the nominal surface, in J/m²", "methods_and_checks": ["Plane-wave DFT in VASP, for perfect, free-standing cuts through the crystal, relaxed in r²SCAN in their shortest repeat, and scaled to each other method's lattice. PBEsol+SOC has spin–orbit coupling. Sizes are nominal. The ballistic conductance counts the open channels at 300 K, and isn't a resistivity. It hasn't been checked against measurements."], "members": [{"member": "0.44 nm, of Al3Pt2", "note": "In RPBE the conductance changes by over half within 0.1 eV of the chemical potential, so a small error in the levels would move it much.", "r²SCAN": 1.76, "PBEsol": 1.81, "RPBE": 1.37}, {"member": "0.62 nm, of Al6Pt4", "note": "In r²SCAN, PBEsol, RPBE and PBEsol+SOC it has a gap, so only thermal carriers conduct, and their number is very unsure, as these functionals usually underestimate gaps. The work function is then counted from within that gap.", "r²SCAN": 1.8, "PBEsol": 1.85, "RPBE": 1.41}, {"member": "0.81 nm, of Al10Pt7", "r²SCAN": 1.69, "PBEsol": 1.73, "RPBE": 1.33}, {"member": "0.97 nm, of Al14Pt10", "r²SCAN": 1.6, "PBEsol": 1.64, "RPBE": 1.25}, {"member": "1.25 nm, of Al24Pt16", "r²SCAN": 1.71, "PBEsol": 1.73, "RPBE": 1.36}], "agreement": {"margin": 0.03, "all methods": {"on_each_member's_sign": {"agree": 5, "disagree": 0}, "on_each_pair's_order": {"agree": 8, "disagree": 0, "too_close_to_tell": 2}}, "PBEsol against r²SCAN": {"on_each_member's_sign": {"agree": 5, "disagree": 0}, "on_each_pair's_order": {"agree": 9, "disagree": 0, "too_close_to_tell": 1}, "mean_difference": 0.04, "mean_absolute_difference_as_percent_of_the_mean_size": 2.3, "mean_absolute_difference_in_changes_between_members_as_percent_of_their_mean_size": 14.9}, "RPBE against r²SCAN": {"on_each_member's_sign": {"agree": 5, "disagree": 0}, "on_each_pair's_order": {"agree": 8, "disagree": 0, "too_close_to_tell": 2}, "mean_difference": -0.368, "mean_absolute_difference_as_percent_of_the_mean_size": 21.5, "mean_absolute_difference_in_changes_between_members_as_percent_of_their_mean_size": 25.5}}}]}